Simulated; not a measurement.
{"series": "Ordered monolayers: R = pentafluorophenyl; R–PO(OH)₂ → RPO₃H* + ½ H₂", "what_changes": "the face", "about": "These values are gathered from the members' own records, and the series may have further members that aren't given here. A pair of members is compared in the methods that have both. The methods disagree on it if two put it in opposite orders, each by more than any stated margin, and it's otherwise too close to tell if one is within that margin. Signs are counted likewise. A percentage is null where the mean size is within the margin. Agreement between methods doesn't show that they're right.", "quantities": [{"quantity": "the energy of the equation, per molecule, in eV", "methods_and_checks": ["Plane-wave PAW DFT in VASP 6.6.1, at 0 K with no vibrations. rev-vdW-DF2 relaxed the structures, and r²SCAN+rVV10, optB88-vdW and BEEF-vdW are single points on those. Each member's value is that of its density nearest to close packing, of up to three, leaving out any so crowded that a sparser layer is over 0.1 eV lower per molecule and lower even per area, and if possible any with an unbound molecule. Its note gives that density, which also moves its values. These calculations missed our marks against measured monolayers, as their changes of work function are off by 69 to 87%, mostly too negative, and their energies are unchecked. A second, harder search of 55 random layers found a packing over 0.1 eV lower for 3 of them, by up to 0.3 eV (16%). It moved their changes of work function, which depend strongly on the packing, by about 0.14 eV (12%) on average, and by up to 1.6 eV."], "members": [{"member": "bare Ag(111)", "note": "At 3.47 molecules per nm².", "rev-vdW-DF2": -1.46, "r²SCAN+rVV10": -1.84, "optB88-vdW": -1.81, "BEEF-vdW": -1.07}, {"member": "bare Al(111)", "note": "At 3.63 molecules per nm². This slab is thin: in single points with six more planes, three layers bound 0.05 to 0.14 eV (3 to 4%) more weakly, and their changes of work function were up to 0.1 eV (8%) more negative.", "rev-vdW-DF2": -2.81, "r²SCAN+rVV10": -2.87, "optB88-vdW": -3.19, "BEEF-vdW": -2.57}, {"member": "bare Au(111)", "note": "At 3.92 molecules per nm².", "rev-vdW-DF2": -0.79, "r²SCAN+rVV10": -1.04, "optB88-vdW": -1.09, "BEEF-vdW": -0.34}, {"member": "bare Cu(100)", "note": "At 3.94 molecules per nm².", "rev-vdW-DF2": -2.07, "r²SCAN+rVV10": -2.47, "optB88-vdW": -2.42, "BEEF-vdW": -1.63}, {"member": "bare Cu(111)", "note": "At 3.64 molecules per nm².", "rev-vdW-DF2": -1.7, "r²SCAN+rVV10": -2.07, "optB88-vdW": -2.03, "BEEF-vdW": -1.27}, {"member": "bare Ir(111)", "note": "At 3.93 molecules per nm². ", "rev-vdW-DF2": -1.68, "r²SCAN+rVV10": -2.0, "optB88-vdW": -1.96, "BEEF-vdW": -1.18}, {"member": "bare Mo(110)", "note": "At 3.58 molecules per nm².", "rev-vdW-DF2": -3.08, "r²SCAN+rVV10": -3.31, "optB88-vdW": -3.35, "BEEF-vdW": -2.65}, {"member": "bare Ni(111)", "note": "At 3.85 molecules per nm².", "rev-vdW-DF2": -1.82, "r²SCAN+rVV10": -2.4, "optB88-vdW": -2.16, "BEEF-vdW": -1.29}, {"member": "bare NiAl(110)", "note": "At 3.46 molecules per nm².", "rev-vdW-DF2": -2.49, "r²SCAN+rVV10": -2.58, "optB88-vdW": -2.85, "BEEF-vdW": -2.2}, {"member": "bare Pt(111)", "note": "At 3.75 molecules per nm². One of the face's Pt has moved by 1.0 Å under the layer, and the values include that change of the face.", "rev-vdW-DF2": -1.19, "r²SCAN+rVV10": -1.51, "optB88-vdW": -1.54, "BEEF-vdW": -0.78}, {"member": "bare Rh(111)", "note": "At 4.02 molecules per nm².", "rev-vdW-DF2": -1.95, "r²SCAN+rVV10": -2.34, "optB88-vdW": -2.27, "BEEF-vdW": -1.42}, {"member": "bare Ru(0001)", "note": "At 3.97 molecules per nm².", "rev-vdW-DF2": -2.56, "r²SCAN+rVV10": -2.93, "optB88-vdW": -2.84, "BEEF-vdW": -1.99}, {"member": "bare RuAl(110)", "note": "At 3.99 molecules per nm².", "rev-vdW-DF2": -2.34, "r²SCAN+rVV10": -2.5, "optB88-vdW": -2.67, "BEEF-vdW": -1.94}, {"member": "bare Ta(110)", "note": "At 3.72 molecules per nm².", "rev-vdW-DF2": -3.3, "r²SCAN+rVV10": -3.6, "optB88-vdW": -3.64, "BEEF-vdW": -2.95}, {"member": "bare TiN(100)", "note": "At 3.74 molecules per nm².", "rev-vdW-DF2": -3.43, "r²SCAN+rVV10": -3.89, "optB88-vdW": -3.86, "BEEF-vdW": -2.89}, {"member": "bare W(110)", "note": "At 3.54 molecules per nm².", "rev-vdW-DF2": -2.99, "r²SCAN+rVV10": -3.22, "optB88-vdW": -3.24, "BEEF-vdW": -2.58}], "agreement": {"margin": 0.1, "all methods": {"on_each_member's_sign": {"agree": 16, "disagree": 0}, "on_each_pair's_order": {"agree": 106, "disagree": 1, "too_close_to_tell": 13}}, "r²SCAN+rVV10 against rev-vdW-DF2": {"on_each_member's_sign": {"agree": 16, "disagree": 0}, "on_each_pair's_order": {"agree": 111, "disagree": 0, "too_close_to_tell": 9}, "mean_difference": -0.307, "mean_absolute_difference_as_percent_of_the_mean_size": 13.8, "mean_absolute_difference_in_changes_between_members_as_percent_of_their_mean_size": 16.9}, "optB88-vdW against rev-vdW-DF2": {"on_each_member's_sign": {"agree": 16, "disagree": 0}, "on_each_pair's_order": {"agree": 116, "disagree": 0, "too_close_to_tell": 4}, "mean_difference": -0.329, "mean_absolute_difference_as_percent_of_the_mean_size": 14.8, "mean_absolute_difference_in_changes_between_members_as_percent_of_their_mean_size": 5.6}, "BEEF-vdW against rev-vdW-DF2": {"on_each_member's_sign": {"agree": 16, "disagree": 0}, "on_each_pair's_order": {"agree": 112, "disagree": 0, "too_close_to_tell": 8}, "mean_difference": 0.432, "mean_absolute_difference_as_percent_of_the_mean_size": 19.4, "mean_absolute_difference_in_changes_between_members_as_percent_of_their_mean_size": 11.3}}}, {"quantity": "the change of work function, in eV", "methods_and_checks": ["Plane-wave PAW DFT in VASP 6.6.1, at 0 K with no vibrations. rev-vdW-DF2 relaxed the structures, and r²SCAN+rVV10, optB88-vdW and BEEF-vdW are single points on those. Each member's value is that of its density nearest to close packing, of up to three, leaving out any so crowded that a sparser layer is over 0.1 eV lower per molecule and lower even per area, and if possible any with an unbound molecule. Its note gives that density, which also moves its values. These calculations missed our marks against measured monolayers, as their changes of work function are off by 69 to 87%, mostly too negative, and their energies are unchecked. A second, harder search of 55 random layers found a packing over 0.1 eV lower for 3 of them, by up to 0.3 eV (16%). It moved their changes of work function, which depend strongly on the packing, by about 0.14 eV (12%) on average, and by up to 1.6 eV."], "members": [{"member": "bare Ag(111)", "note": "At 3.47 molecules per nm².", "rev-vdW-DF2": 1.09, "r²SCAN+rVV10": 1.09, "optB88-vdW": 1.1, "BEEF-vdW": 1.29}, {"member": "bare Al(111)", "note": "At 3.63 molecules per nm². This slab is thin: in single points with six more planes, three layers bound 0.05 to 0.14 eV (3 to 4%) more weakly, and their changes of work function were up to 0.1 eV (8%) more negative.", "rev-vdW-DF2": -0.22, "r²SCAN+rVV10": -0.4, "optB88-vdW": -0.16, "BEEF-vdW": -0.13}, {"member": "bare Au(111)", "note": "At 3.92 molecules per nm².", "rev-vdW-DF2": 0.57, "r²SCAN+rVV10": 0.68, "optB88-vdW": 0.63, "BEEF-vdW": 0.85}, {"member": "bare Cu(100)", "note": "At 3.94 molecules per nm².", "rev-vdW-DF2": -0.07, "r²SCAN+rVV10": -0.15, "optB88-vdW": -0.03, "BEEF-vdW": 0.14}, {"member": "bare Cu(111)", "note": "At 3.64 molecules per nm².", "rev-vdW-DF2": 0.24, "r²SCAN+rVV10": 0.15, "optB88-vdW": 0.31, "BEEF-vdW": 0.43}, {"member": "bare Ir(111)", "note": "At 3.93 molecules per nm². ", "rev-vdW-DF2": -0.83, "r²SCAN+rVV10": -0.84, "optB88-vdW": -0.75, "BEEF-vdW": -0.61}, {"member": "bare Mo(110)", "note": "At 3.58 molecules per nm².", "rev-vdW-DF2": -0.8, "r²SCAN+rVV10": -0.96, "optB88-vdW": -0.76, "BEEF-vdW": -0.61}, {"member": "bare Ni(111)", "note": "At 3.85 molecules per nm².", "rev-vdW-DF2": -0.3, "r²SCAN+rVV10": -0.31, "optB88-vdW": -0.23, "BEEF-vdW": -0.1}, {"member": "bare NiAl(110)", "note": "At 3.46 molecules per nm².", "rev-vdW-DF2": -0.38, "r²SCAN+rVV10": -0.52, "optB88-vdW": -0.35, "BEEF-vdW": -0.28}, {"member": "bare Pt(111)", "note": "At 3.75 molecules per nm². One of the face's Pt has moved by 1.0 Å under the layer, and the values include that change of the face.", "rev-vdW-DF2": -0.49, "r²SCAN+rVV10": -0.47, "optB88-vdW": -0.41, "BEEF-vdW": -0.25}, {"member": "bare Rh(111)", "note": "At 4.02 molecules per nm².", "rev-vdW-DF2": -0.41, "r²SCAN+rVV10": -0.37, "optB88-vdW": -0.34, "BEEF-vdW": -0.15}, {"member": "bare Ru(0001)", "note": "At 3.97 molecules per nm².", "rev-vdW-DF2": -0.76, "r²SCAN+rVV10": -0.77, "optB88-vdW": -0.69, "BEEF-vdW": -0.51}, {"member": "bare RuAl(110)", "note": "At 3.99 molecules per nm².", "rev-vdW-DF2": -0.42, "r²SCAN+rVV10": -0.49, "optB88-vdW": -0.38, "BEEF-vdW": -0.25}, {"member": "bare Ta(110)", "note": "At 3.72 molecules per nm².", "rev-vdW-DF2": -0.99, "r²SCAN+rVV10": -1.26, "optB88-vdW": -0.94, "BEEF-vdW": -0.88}, {"member": "bare TiN(100)", "note": "At 3.74 molecules per nm².", "rev-vdW-DF2": 1.73, "r²SCAN+rVV10": 1.84, "optB88-vdW": 1.78, "BEEF-vdW": 1.88}, {"member": "bare W(110)", "note": "At 3.54 molecules per nm².", "rev-vdW-DF2": -1.17, "r²SCAN+rVV10": -1.4, "optB88-vdW": -1.11, "BEEF-vdW": -1.03}], "agreement": {"margin": 0.3, "all methods": {"on_each_member's_sign": {"agree": 8, "disagree": 0, "too_close_to_tell": 8}, "on_each_pair's_order": {"agree": 91, "disagree": 0, "too_close_to_tell": 29}}, "r²SCAN+rVV10 against rev-vdW-DF2": {"on_each_member's_sign": {"agree": 12, "disagree": 0, "too_close_to_tell": 4}, "on_each_pair's_order": {"agree": 91, "disagree": 0, "too_close_to_tell": 29}, "mean_difference": -0.0606, "mean_absolute_difference_as_percent_of_the_mean_size": 14.6, "mean_absolute_difference_in_changes_between_members_as_percent_of_their_mean_size": 15.5}, "optB88-vdW against rev-vdW-DF2": {"on_each_member's_sign": {"agree": 12, "disagree": 0, "too_close_to_tell": 4}, "on_each_pair's_order": {"agree": 95, "disagree": 0, "too_close_to_tell": 25}, "mean_difference": 0.055, "mean_absolute_difference_as_percent_of_the_mean_size": 8.4, "mean_absolute_difference_in_changes_between_members_as_percent_of_their_mean_size": 2.6}, "BEEF-vdW against rev-vdW-DF2": {"on_each_member's_sign": {"agree": 8, "disagree": 0, "too_close_to_tell": 8}, "on_each_pair's_order": {"agree": 91, "disagree": 0, "too_close_to_tell": 29}, "mean_difference": 0.188, "mean_absolute_difference_as_percent_of_the_mean_size": 28.7, "mean_absolute_difference_in_changes_between_members_as_percent_of_their_mean_size": 8.0}}}]}